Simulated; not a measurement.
{"series": "added F, on bare NiSi(010), in the setting Pnma, whose b is the shortest axis", "what_changes": "the coverage", "about": "These values are gathered from the members' own records, and the series may have further members that aren't given here. A pair of members is compared in the methods that have both. The methods disagree on it if two put it in opposite orders, each by more than any stated margin, and it's otherwise too close to tell if one is within that margin. Signs are counted likewise. A percentage is null where the mean size is within the margin. Agreement between methods doesn't show that they're right.", "quantities": [{"quantity": "the mean energy of 1/2 F₂(g) → F(surface), in eV", "methods_and_checks": ["r²SCAN+rVV10, on the lowest structures that a search on learned potentials and DFT's relaxations found. A mean or a change counts from the starting surface. RPBE and rev-vdW-DF2 are single points on the r²SCAN+rVV10 structures and lattice, and of those only rev-vdW-DF2 has dispersion. The cell keeps the untreated lattice, so a modified layer can be strained. Energies have no zero-point, thermal or spin–orbit terms, and none is a barrier. These values haven't been checked against measurements. "], "members": [{"member": "0.9 per nm², or 1/4 for each (1×1) cell of the unreconstructed face", "note": "The added atoms lie on the surface, and break none of its back bonds. These changes count from a shifted, turned or mirrored copy of the starting surface, which is nearer to this structure. Its own record lists a doubt.", "r²SCAN+rVV10": -4.71, "RPBE": -4.16, "rev-vdW-DF2": -4.4}, {"member": "3.5 per nm², or 1 for each (1×1) cell of the unreconstructed face", "note": "The added atoms lie on the surface, and break none of its back bonds. Its own record lists a doubt.", "r²SCAN+rVV10": -4.66, "RPBE": -4.12, "rev-vdW-DF2": -4.36}, {"member": "7.1 per nm², or 2 for each (1×1) cell of the unreconstructed face", "note": "Back bonds broken in the cell: 4. Added atoms that lie beneath a neighbour: 0. Its own record lists a doubt.", "r²SCAN+rVV10": -4.5, "RPBE": -3.82, "rev-vdW-DF2": -4.17}, {"member": "10.6 per nm², or 3 for each (1×1) cell of the unreconstructed face", "note": "Back bonds broken in the cell: 10. Added atoms that lie beneath a neighbour: 0. Atoms other than H, N, O, S and halogens that lie over 1.2 Å from the starting places that they best match: 2 Si (up to 2.4 Å; 2 lifted by over 1.5 Å, and at most 1.8). These changes count from a shifted, turned or mirrored copy of the starting surface, which is nearer to this structure. Its own record lists a doubt.", "r²SCAN+rVV10": -4.27, "RPBE": -3.68, "rev-vdW-DF2": -3.98}, {"member": "14.2 per nm², or 4 for each (1×1) cell of the unreconstructed face", "note": "Back bonds broken in the cell: 16. Added atoms that lie beneath a neighbour: 0. Atoms other than H, N, O, S and halogens that lie over 1.2 Å from the starting places that they best match: 2 Ni (up to 2.1 Å) and 4 Si (up to 3.2 Å; 2 lifted by over 1.5 Å, and at most 1.9). New bonds among the surface's own atoms: 2 Ni–Si and 4 Ni–Ni. Its own record lists a doubt.", "r²SCAN+rVV10": -4.25, "RPBE": -3.64, "rev-vdW-DF2": -3.95}, {"member": "21.3 per nm², or 6 for each (1×1) cell of the unreconstructed face", "note": "Back bonds broken in the cell: 36. Added atoms that lie beneath a neighbour: 2. Atoms other than H, N, O, S and halogens that lie over 1.2 Å from the starting places that they best match: 7 Ni (up to 2.9 Å) and 6 Si (up to 3.7 Å; 2 lifted by over 1.5 Å, and at most 3.7). With so many moved, another matching of the atoms could give far fewer broken and new bonds. New bonds among the surface's own atoms: 12 Ni–Ni and 15 Ni–Si. Its own record lists a doubt.", "r²SCAN+rVV10": -4.1, "RPBE": -3.55, "rev-vdW-DF2": -3.84}, {"member": "28.3 per nm², or 8 for each (1×1) cell of the unreconstructed face", "note": "Back bonds broken in the cell: 33. Added atoms that lie beneath a neighbour: 6. Atoms other than H, N, O, S and halogens that lie over 1.2 Å from the starting places that they best match: 5 Ni (up to 2.2 Å) and 5 Si (up to 3.9 Å; 5 lifted by over 1.5 Å, and at most 3.6). With so many moved, another matching of the atoms could give far fewer broken and new bonds. New bonds among the surface's own atoms: 11 Ni–Ni and 5 Ni–Si. Its own record lists a doubt.", "r²SCAN+rVV10": -3.99, "RPBE": -3.43, "rev-vdW-DF2": -3.71}], "agreement": {"margin": 0.03, "all methods": {"on_each_member's_sign": {"agree": 7, "disagree": 0}, "on_each_pair's_order": {"agree": 20, "disagree": 0, "too_close_to_tell": 1}}, "RPBE against r²SCAN+rVV10": {"on_each_member's_sign": {"agree": 7, "disagree": 0}, "on_each_pair's_order": {"agree": 20, "disagree": 0, "too_close_to_tell": 1}, "mean_difference": 0.583, "mean_absolute_difference_as_percent_of_the_mean_size": 13.4, "mean_absolute_difference_in_changes_between_members_as_percent_of_their_mean_size": 16.4}, "rev-vdW-DF2 against r²SCAN+rVV10": {"on_each_member's_sign": {"agree": 7, "disagree": 0}, "on_each_pair's_order": {"agree": 20, "disagree": 0, "too_close_to_tell": 1}, "mean_difference": 0.296, "mean_absolute_difference_as_percent_of_the_mean_size": 6.8, "mean_absolute_difference_in_changes_between_members_as_percent_of_their_mean_size": 7.9}}}, {"quantity": "the change of the work function, in eV", "methods_and_checks": [{"for": ["0.9 per nm², or 1/4 for each (1×1) cell of the unreconstructed face", "3.5 per nm², or 1 for each (1×1) cell of the unreconstructed face"], "about": "r²SCAN+rVV10, on the lowest structures that a search on learned potentials and DFT's relaxations found. A mean or a change counts from the starting surface. RPBE and rev-vdW-DF2 are single points on the r²SCAN+rVV10 structures and lattice, and of those only rev-vdW-DF2 has dispersion. The cell keeps the untreated lattice, so a modified layer can be strained. Energies have no zero-point, thermal or spin–orbit terms, and none is a barrier. These values haven't been checked against measurements. "}, {"for": ["7.1 per nm², or 2 for each (1×1) cell of the unreconstructed face", "10.6 per nm², or 3 for each (1×1) cell of the unreconstructed face", "14.2 per nm², or 4 for each (1×1) cell of the unreconstructed face", "21.3 per nm², or 6 for each (1×1) cell of the unreconstructed face", "28.3 per nm², or 8 for each (1×1) cell of the unreconstructed face"], "about": "r²SCAN+rVV10, on the lowest structures that a search on learned potentials and DFT's relaxations found. A mean or a change counts from the starting surface. RPBE and rev-vdW-DF2 are single points on the r²SCAN+rVV10 structures and lattice, and of those only rev-vdW-DF2 has dispersion. The cell keeps the untreated lattice, so a modified layer can be strained. Energies have no zero-point, thermal or spin–orbit terms, and none is a barrier. These values haven't been checked against measurements. A rebuilt layer's shift of levels depends on the structure that its search ended in, which all the methods share. In 76 such layers a second search moved it by a mean 22% (0.24 eV) in r²SCAN+rVV10, and by up to 2 eV, with a change of sign. It moved 78 plain overlayers' shifts by a mean 4%, and seven of those by 0.05 to 0.5 eV."}], "members": [{"member": "0.9 per nm², or 1/4 for each (1×1) cell of the unreconstructed face", "note": "Its own record lists a doubt.", "r²SCAN+rVV10": 0.16, "RPBE": 0.17, "rev-vdW-DF2": 0.17}, {"member": "3.5 per nm², or 1 for each (1×1) cell of the unreconstructed face", "note": "Its own record lists a doubt.", "r²SCAN+rVV10": 0.76, "RPBE": 0.75, "rev-vdW-DF2": 0.76}, {"member": "7.1 per nm², or 2 for each (1×1) cell of the unreconstructed face", "note": "Its own record lists a doubt.", "r²SCAN+rVV10": 1.38, "RPBE": 1.33, "rev-vdW-DF2": 1.37}, {"member": "10.6 per nm², or 3 for each (1×1) cell of the unreconstructed face", "note": "Its own record lists a doubt.", "r²SCAN+rVV10": 1.62, "RPBE": 1.58, "rev-vdW-DF2": 1.6}, {"member": "14.2 per nm², or 4 for each (1×1) cell of the unreconstructed face", "note": "Its own record lists a doubt.", "r²SCAN+rVV10": 1.52, "RPBE": 1.5, "rev-vdW-DF2": 1.52}, {"member": "21.3 per nm², or 6 for each (1×1) cell of the unreconstructed face", "note": "Its own record lists a doubt.", "r²SCAN+rVV10": 0.9, "RPBE": 0.89, "rev-vdW-DF2": 0.91}, {"member": "28.3 per nm², or 8 for each (1×1) cell of the unreconstructed face", "note": "Its own record lists a doubt.", "r²SCAN+rVV10": 1.58, "RPBE": 1.57, "rev-vdW-DF2": 1.61}], "agreement": {"margin": 0.03, "all methods": {"on_each_member's_sign": {"agree": 7, "disagree": 0}, "on_each_pair's_order": {"agree": 20, "disagree": 0, "too_close_to_tell": 1}}, "RPBE against r²SCAN+rVV10": {"on_each_member's_sign": {"agree": 7, "disagree": 0}, "on_each_pair's_order": {"agree": 20, "disagree": 0, "too_close_to_tell": 1}, "mean_difference": -0.0186, "mean_absolute_difference_as_percent_of_the_mean_size": 1.9, "mean_absolute_difference_in_changes_between_members_as_percent_of_their_mean_size": 3.8}, "rev-vdW-DF2 against r²SCAN+rVV10": {"on_each_member's_sign": {"agree": 7, "disagree": 0}, "on_each_pair's_order": {"agree": 20, "disagree": 0, "too_close_to_tell": 1}, "mean_difference": 0.00286, "mean_absolute_difference_as_percent_of_the_mean_size": 1.0, "mean_absolute_difference_in_changes_between_members_as_percent_of_their_mean_size": 3.0}}}, {"quantity": "the energy to take off NiF₂(g), in eV", "methods_and_checks": ["r²SCAN+rVV10. Each value is one local removal from the lowest structure that a search found, with ligands from within 5 Å. What stays behind was only relaxed, so a value is an upper bound, and can jump by several eV between members with the atom that was within reach and how well its hole heals. All the methods share those structures, so their agreement doesn't make such a jump a trend in etching. None has been checked against a measurement. RPBE and rev-vdW-DF2 are single points on the r²SCAN+rVV10 structures and lattice, and of those only rev-vdW-DF2 has dispersion. The cell keeps the untreated lattice, so a modified layer can be strained. Energies have no zero-point, thermal or spin–orbit terms, and none is a barrier."], "members": [{"member": "3.5 per nm², or 1 for each (1×1) cell of the unreconstructed face", "note": "Bonds cut: 4 Ni–Si and 2 Si–F. It had none of its 2 ligands, and took 2 from other atoms. Its own record lists a doubt.", "r²SCAN+rVV10": 6.83, "RPBE": 5.88, "rev-vdW-DF2": 6.82}, {"member": "7.1 per nm², or 2 for each (1×1) cell of the unreconstructed face", "note": "Bonds cut: 4 Ni–Si and 2 Si–F. It had none of its 2 ligands, and took 2 from other atoms. Its own record lists a doubt.", "r²SCAN+rVV10": 6.51, "RPBE": 5.23, "rev-vdW-DF2": 6.33}, {"member": "10.6 per nm², or 3 for each (1×1) cell of the unreconstructed face", "note": "Bonds cut: 4 Ni–Si, 2 Si–F and 1 Ni–F. It had none of its 2 ligands, and took 2 from other atoms. Its own record lists a doubt.", "r²SCAN+rVV10": 5.15, "RPBE": 4.24, "rev-vdW-DF2": 5.21}, {"member": "14.2 per nm², or 4 for each (1×1) cell of the unreconstructed face", "note": "Bonds cut: 4 Ni–Si, 3 Ni–Ni, 1 Ni–F and 2 Si–F. It had none of its 2 ligands, and took 2 from other atoms. Its own record lists a doubt.", "r²SCAN+rVV10": 5.76, "RPBE": 4.33, "rev-vdW-DF2": 5.57}, {"member": "21.3 per nm², or 6 for each (1×1) cell of the unreconstructed face", "note": "Bonds cut: 4 Ni–Si, 2 Ni–Ni and 2 Si–F. It had none of its 2 ligands, and took 2 from other atoms. Its own record lists a doubt.", "r²SCAN+rVV10": 5.4, "RPBE": 3.9, "rev-vdW-DF2": 5.35}], "agreement": {"margin": 0.03, "all methods": {"on_each_member's_sign": {"agree": 5, "disagree": 0}, "on_each_pair's_order": {"agree": 9, "disagree": 1}}, "RPBE against r²SCAN+rVV10": {"on_each_member's_sign": {"agree": 5, "disagree": 0}, "on_each_pair's_order": {"agree": 9, "disagree": 1}, "mean_difference": -1.21, "mean_absolute_difference_as_percent_of_the_mean_size": 20.5, "mean_absolute_difference_in_changes_between_members_as_percent_of_their_mean_size": 37.1}, "rev-vdW-DF2 against r²SCAN+rVV10": {"on_each_member's_sign": {"agree": 5, "disagree": 0}, "on_each_pair's_order": {"agree": 10, "disagree": 0}, "mean_difference": -0.074, "mean_absolute_difference_as_percent_of_the_mean_size": 1.7, "mean_absolute_difference_in_changes_between_members_as_percent_of_their_mean_size": 15.0}}}, {"quantity": "the energy to take off Ni(g), in eV", "methods_and_checks": ["r²SCAN+rVV10. Each value is one local removal from the lowest structure that a search found, with ligands from within 5 Å. What stays behind was only relaxed, so a value is an upper bound, and can jump by several eV between members with the atom that was within reach and how well its hole heals. All the methods share those structures, so their agreement doesn't make such a jump a trend in etching. None has been checked against a measurement. RPBE and rev-vdW-DF2 are single points on the r²SCAN+rVV10 structures and lattice, and of those only rev-vdW-DF2 has dispersion. The cell keeps the untreated lattice, so a modified layer can be strained. Energies have no zero-point, thermal or spin–orbit terms, and none is a barrier."], "members": [{"member": "10.6 per nm², or 3 for each (1×1) cell of the unreconstructed face", "note": "Bonds cut: 3 Ni–Si and 1 Ni–F. Its own record lists a doubt.", "r²SCAN+rVV10": 5.66, "RPBE": 4.93, "rev-vdW-DF2": 5.66}, {"member": "14.2 per nm², or 4 for each (1×1) cell of the unreconstructed face", "note": "Bonds cut: 3 Ni–Si, 2 Ni–F and 1 Ni–Ni. Its own record lists a doubt.", "r²SCAN+rVV10": 4.88, "RPBE": 4.02, "rev-vdW-DF2": 4.86}], "agreement": {"margin": 0.03, "all methods": {"on_each_member's_sign": {"agree": 2, "disagree": 0}, "on_each_pair's_order": {"agree": 1, "disagree": 0}}, "RPBE against r²SCAN+rVV10": {"on_each_member's_sign": {"agree": 2, "disagree": 0}, "on_each_pair's_order": {"agree": 1, "disagree": 0}, "mean_difference": -0.795, "mean_absolute_difference_as_percent_of_the_mean_size": 15.1, "mean_absolute_difference_in_changes_between_members_as_percent_of_their_mean_size": 16.7}, "rev-vdW-DF2 against r²SCAN+rVV10": {"on_each_member's_sign": {"agree": 2, "disagree": 0}, "on_each_pair's_order": {"agree": 1, "disagree": 0}, "mean_difference": -0.01, "mean_absolute_difference_as_percent_of_the_mean_size": 0.2, "mean_absolute_difference_in_changes_between_members_as_percent_of_their_mean_size": 2.6}}}, {"quantity": "the energy to take off SiF₄(g), in eV", "methods_and_checks": ["r²SCAN+rVV10. Each value is one local removal from the lowest structure that a search found, with ligands from within 5 Å. What stays behind was only relaxed, so a value is an upper bound, and can jump by several eV between members with the atom that was within reach and how well its hole heals. All the methods share those structures, so their agreement doesn't make such a jump a trend in etching. None has been checked against a measurement. RPBE and rev-vdW-DF2 are single points on the r²SCAN+rVV10 structures and lattice, and of those only rev-vdW-DF2 has dispersion. The cell keeps the untreated lattice, so a modified layer can be strained. Energies have no zero-point, thermal or spin–orbit terms, and none is a barrier."], "members": [{"member": "10.6 per nm², or 3 for each (1×1) cell of the unreconstructed face", "note": "Bonds cut: 4 Ni–Si, 3 Si–F and 1 Ni–F. It had 1 of its 4 ligands, and took 3 from other atoms. Its own record lists a doubt.", "r²SCAN+rVV10": 1.12, "RPBE": -0.06, "rev-vdW-DF2": 0.76}, {"member": "14.2 per nm², or 4 for each (1×1) cell of the unreconstructed face", "note": "Bonds cut: 1 Si–F and 1 Ni–Si. It had 3 of its 4 ligands, and took 1 from other atoms. Its own record lists a doubt.", "r²SCAN+rVV10": 1.17, "RPBE": -0.07, "rev-vdW-DF2": 0.86}, {"member": "21.3 per nm², or 6 for each (1×1) cell of the unreconstructed face", "note": "Bonds cut: 1 Ni–Si and 1 Si–F. It had 3 of its 4 ligands, and took 1 from other atoms. Its own record lists a doubt.", "r²SCAN+rVV10": 0.43, "RPBE": -1.54, "rev-vdW-DF2": 0.07}, {"member": "28.3 per nm², or 8 for each (1×1) cell of the unreconstructed face", "note": "Bonds cut: 1 Si–F and 1 Ni–F. It had 4 of its 4 ligands already. Its own record lists a doubt.", "r²SCAN+rVV10": 0.31, "RPBE": -1.03, "rev-vdW-DF2": -0.12}], "agreement": {"margin": 0.03, "all methods": {"on_each_member's_sign": {"agree": 0, "disagree": 4}, "on_each_pair's_order": {"agree": 4, "disagree": 1, "too_close_to_tell": 1}}, "RPBE against r²SCAN+rVV10": {"on_each_member's_sign": {"agree": 0, "disagree": 4}, "on_each_pair's_order": {"agree": 4, "disagree": 1, "too_close_to_tell": 1}, "mean_difference": -1.43, "mean_absolute_difference_as_percent_of_the_mean_size": 189.1, "mean_absolute_difference_in_changes_between_members_as_percent_of_their_mean_size": 75.5}, "rev-vdW-DF2 against r²SCAN+rVV10": {"on_each_member's_sign": {"agree": 3, "disagree": 1}, "on_each_pair's_order": {"agree": 6, "disagree": 0}, "mean_difference": -0.365, "mean_absolute_difference_as_percent_of_the_mean_size": 48.2, "mean_absolute_difference_in_changes_between_members_as_percent_of_their_mean_size": 11.0}}}]}